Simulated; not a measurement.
{"material": "Fm-3m NiSi₂(111) on P6₃mc BeO(11-20)", "family": "metals on semiconductors and insulators", "design": {"substrate": "BeO", "film": "NiSi2", "fit": 1}, "method": "One abrupt interface between two stoichiometric slabs in vacuum, at 0 K, with the film strained to the substrate. Indices are on the axes of each space group's standard setting. Each crystal was relaxed beforehand in r²SCAN+rVV10 in VASP. The learned potential PET-MAD ranked its faces and endings, and with D3 chose the arrangement, and but for magnetic metals and some other magnets set the film's thinning and inner displacements and each slab's far face, which DFT holds as they are. r²SCAN+rVV10 in our DFT code (PAW, 480 eV, dipole correction) relaxed up to 6 Å on each side of the interface, and the same atoms of each slab alone, for up to three pairs of endings. The values are those of the pair with the highest work of separation less the cost of its two cuts, which is the potential's less what the bare slabs gain in DFT. Band edges are those of the unstrained bulk crystals in HSE06, plus any spin–orbit shift from r²SCAN in VASP, lined up by the atoms' potentials in each slab's middle, and followed to the interface along any field there.", "check_against_measurements": {"summary": "The barriers were compared with published measurements on 249 pairs, whatever face was measured and with a pair's two barriers related by its measured gap, and were 0.45 eV off for electrons and 0.53 for holes (root mean square), with the largest misses on wide gaps. Their differences between two substrates under one metal beat predicting none, though for electrons only narrowly without the gaps of over 5 eV, but those between two metals on one substrate didn't: they were 0.44 eV off against 0.38, though 70% of those measured at 0.2 eV or more had the right sign. The works were compared with those of 62 pairs, mostly from liquid drops on ceramics or glass and then raised by 28% (the median by which the solid metals' calculated surface energies exceed their liquids' measured surface tensions), and were 0.76 J/m² too high on average, most of all on nitrides, SiC and diamond, and their differences were worse than predicting none (1.04 against 0.54 J/m²). The dipole is unchecked. Where two metals' barriers were calculated to differ by 0.65 eV or more, the measured difference was typically a third of that, so a ranking of metals is the calculation's, and may not hold in real contacts. The 25 electron barriers that were calculated at 0.6 eV or less, with 1.5 eV or more for holes, were 0.5 eV too low on average. About a fifth of the library was added after this comparison: most of its magnets, ordered alloys and semimetals, every crystal of over 24 atoms, and those with Pr, Nd or a noble gas. Eleven electron barriers with those metals, seven of them Cr's, were then 0.77 eV off, or 0.43 without Cr on BN, which was 2.2 eV too low. Three more were stopped unfinished.", "properties": {"electron barrier": {"bar": "missed, with an error in a change of substrate of 0.63 eV, against a bar of 0.40 and 1.31 for predicting no change", "least_change_taken_as_resolved": "0.65 eV"}, "hole barrier": {"bar": "missed, with an error in a change of substrate of 0.80 eV, against a bar of 0.40 and 1.71 for predicting no change", "least_change_taken_as_resolved": "0.8 eV"}}, "failed": {"a barrier's change between two metals on one substrate": "an error of 0.44 eV, against a bar of 0.40 and 0.38 for predicting no change", "work of separation": "an error in a change of 1.04 J/m², against a bar of 0.45 and 0.54 for predicting no change"}}, "known_limit": "Against measurements of liquid metals on crystals with a gap, this method's works of separation did worse than predicting no change. They are those of ideal, clean faces, and can be many times the measured ones, above all on diamond, SiC and nitrides.", "warnings": ["Nothing tests how far the two crystals would react in time, or whether this interface could be grown. Other faces, endings or oxygen contents can give very different values."], "substrate": {"formula": "BeO", "space_group": "P6_3mc", "lattice_lengths_A": [2.689, 2.689, 4.366], "face": "(11-20)", "cells_in_the_ending": 1, "outer_planes_before_relaxing": "Be₂O₂, Be₂O₂ at 1.3 Å, Be₂O₂ at 2.7 Å", "on_the_relaxed_bare_face": "each element's outermost atom lies at a depth of 0.0 Å for O and 0.2 Å for Be", "hse06_gap_eV": 9.59, "r2scan_rvv10_gap_without_spin_orbit_coupling_eV": 8.51, "spin_orbit_coupling_included": false, "bare_ionisation_energy_eV": 8.56, "bare_electron_affinity_eV": -1.03}, "film": {"formula": "NiSi2", "space_group": "Fm-3m", "lattice_lengths_A": [5.375, 5.375, 5.375], "face": "(111)", "cells_in_the_ending": 1, "outer_planes_before_relaxing": "Si, Ni at 0.8 Å, Si at 1.6 Å", "on_the_relaxed_bare_face": "each element's outermost atom lies at a depth of 0.0 Å for Si and 0.7 Å for Ni", "note": "The lattice lengths are the unstrained crystal's, and the bare levels the strained film's.", "bare_work_function_eV": 4.63}, "fit": "5 cells of NiSi₂(111) on 3 of BeO(11-20), with [1-21] along [1-101], in 61.0 Å² and 204 atoms; the film is strained by +2.5% and −4.9% in the plane and +1.2% along its normal", "values": {"electron_barrier_eV": 4.66, "hole_barrier_eV": 4.94, "work_of_separation_J_per_m2": 0.44, "shortest_distance_across_A": 1.86, "interface_dipole_eV": 1.01}, "standard_errors": {}, "definitions": {"electron_barrier_eV": "The substrate's conduction edge less the Fermi level.", "hole_barrier_eV": "The Fermi level less the substrate's valence edge.", "work_of_separation_J_per_m2": "The energy to part the interface into two relaxed slabs, with the film still strained.", "shortest_distance_across_A": "The shortest distance between an atom of the substrate and one of the film.", "interface_dipole_eV": "How far joining raises the film's levels against the substrate's, from where a common vacuum level puts them."}, "search": ["the learned potential PET-MAD, with D3's dispersion, relaxed 32 placings, and has a work of separation of 0.73 J/m² for this one", "BeO ends, before relaxing and in one cell of its face, in Be₂O₂, Be₂O₂ at 1.3 Å, Be₂O₂ at 2.7 Å", "NiSi₂ ends, before relaxing and in one cell of its face, in Si, Ni at 0.8 Å, Si at 1.6 Å"], "other_endings": [], "bonding": "shortest distance across 1.86 Å (Si–O, the film's atom first); contacts within 1.17 times their covalent radii and 0.7 Å of both atoms' shortest: Si–O 4.9 per nm² at 1.86–1.91 Å, Si–Be 3.3 per nm² at 2.34–2.36 Å", "structure": {"cell_A": [[4.366, 4.657, 0.0], [-8.732, 4.657, 0.0], [0.0, 0.0, 40.96]], "symbols": "Be Be O O Be Be O O Be Be O O Be Be O O Be Be O O Be Be O O Be Be O O Be Be O O Be Be O O Be Be O O Be Be O O Be Be O O Be Be O O Be Be O O Be Be O O Be Be O O Be Be O O Be Be O O Be Be O O Be Be O O Be Be O O Be Be O O Be Be O O Be Be O O Be Be O O Be Be O O Be Be O O Be Be O O Be Be O O Be Be O O Be Be O O Be Be O O Be Be O O Be Be O O Be Be O O Be Be O O Si Ni Si Si Ni Si Si Ni Si Si Ni Si Si Ni Si Si Ni Si Si Ni Si Si Ni Si Si Ni Si Si Ni Si Si Ni Si Si Ni Si Si Ni Si Si Ni Si Si Ni Si Si Ni Si Si Ni Si Si Ni Si Si Ni Si Si Ni Si", "substrate_atoms": 144, "positions_from_the_learned_potential_A": [[-0.11, 5.27, 6.97], [-6.66, 4.05, 6.97], [-1.61, 5.41, 6.79], [-3.79, 8.56, 6.79], [-4.36, 3.09, 8.05], [-2.18, 6.23, 8.05], [-1.65, 7.77, 8.08], [-3.83, 6.21, 8.08], [-0.0, 5.43, 9.45], [-6.55, 3.89, 9.46], [-1.65, 5.44, 9.44], [-3.83, 8.53, 9.44], [-4.37, 3.1, 10.78], [-2.18, 6.21, 10.78], [-1.65, 7.76, 10.78], [-3.83, 6.21, 10.78], [-0.0, 5.43, 12.12], [-6.55, 3.88, 12.12], [-1.65, 5.43, 12.12], [-3.83, 8.54, 12.12], [-4.37, 3.1, 13.47], [-2.18, 6.21, 13.47], [-1.65, 7.76, 13.47], [-3.83, 6.21, 13.47], [-0.0, 5.43, 14.81], [-6.55, 3.88, 14.81], [-1.65, 5.43, 14.81], [-3.83, 8.54, 14.81], [-4.37, 3.1, 16.15], [-2.18, 6.21, 16.15], [-1.65, 7.76, 16.15], [-3.83, 6.21, 16.15], [-0.01, 5.43, 17.46], [-6.55, 3.88, 17.47], [-1.66, 5.43, 17.52], [-3.82, 8.54, 17.51], [-4.36, 3.09, 18.76], [-2.19, 6.21, 18.84], [-1.64, 7.75, 18.87], [-3.83, 6.23, 18.86], [-0.02, 5.4, 20.13], [-6.55, 3.88, 20.18], [-1.67, 5.43, 20.25], [-3.8, 8.57, 20.21], [-4.38, 2.95, 21.15], [-2.2, 6.2, 21.59], [-1.52, 7.7, 21.56], [-3.84, 6.34, 21.55], [-4.47, 5.27, 6.97], [2.07, 4.05, 6.97], [-5.98, 5.41, 6.79], [0.57, 3.9, 6.79], [-4.36, 7.75, 8.05], [-6.55, 6.23, 8.05], [2.72, 3.11, 8.08], [0.54, 1.55, 8.08], [-4.37, 5.43, 9.45], [2.18, 3.89, 9.46], [-6.02, 5.44, 9.44], [0.53, 3.88, 9.44], [-4.37, 7.76, 10.78], [-6.55, 6.21, 10.78], [2.72, 3.1, 10.78], [0.53, 1.55, 10.78], [-4.37, 5.43, 12.12], [2.18, 3.88, 12.12], [-6.02, 5.43, 12.12], [0.53, 3.88, 12.12], [-4.37, 7.76, 13.47], [-6.55, 6.21, 13.47], [2.72, 3.1, 13.47], [0.53, 1.55, 13.47], [-4.37, 5.43, 14.81], [2.18, 3.88, 14.81], [-6.02, 5.43, 14.81], [0.53, 3.88, 14.81], [-4.37, 7.76, 16.15], [-6.55, 6.21, 16.15], [2.72, 3.1, 16.15], [0.53, 1.55, 16.15], [-4.37, 5.44, 17.47], [2.18, 3.88, 17.46], [-6.01, 5.42, 17.51], [0.53, 3.88, 17.51], [-4.38, 7.77, 18.81], [-6.55, 6.22, 18.8], [2.72, 3.1, 18.8], [0.55, 1.55, 18.86], [-4.37, 5.46, 20.16], [2.16, 3.87, 20.14], [-5.99, 5.38, 20.19], [0.52, 3.86, 20.22], [-4.51, 7.85, 21.43], [-6.5, 6.25, 21.4], [2.72, 3.02, 21.34], [0.61, 1.53, 21.54], [-0.11, 0.61, 6.97], [-2.29, 4.05, 6.97], [2.76, 5.41, 6.79], [-3.79, 3.9, 6.79], [0.0, 3.09, 8.05], [-2.18, 1.57, 8.05], [-1.65, 3.11, 8.08], [0.54, 6.21, 8.08], [-0.0, 0.77, 9.45], [-2.19, 3.89, 9.46], [2.72, 5.44, 9.44], [-3.83, 3.88, 9.44], [-0.0, 3.1, 10.78], [-2.18, 1.55, 10.78], [-1.65, 3.1, 10.78], [0.53, 6.21, 10.78], [-0.0, 0.78, 12.12], [-2.18, 3.88, 12.12], [2.72, 5.43, 12.12], [-3.83, 3.88, 12.12], [-0.0, 3.1, 13.47], [-2.18, 1.55, 13.47], [-1.65, 3.1, 13.47], [0.53, 6.21, 13.47], [-0.0, 0.78, 14.81], [-2.18, 3.88, 14.81], [2.72, 5.43, 14.81], [-3.83, 3.88, 14.81], [-0.0, 3.1, 16.15], [-2.18, 1.55, 16.15], [-1.65, 3.1, 16.15], [0.53, 6.21, 16.15], [-0.0, 0.78, 17.47], [-2.18, 3.88, 17.47], [2.73, 5.43, 17.5], [-3.83, 3.89, 17.5], [-0.01, 3.09, 18.83], [-2.2, 1.55, 18.81], [-1.65, 3.1, 18.86], [0.52, 6.2, 18.79], [-0.01, 0.76, 20.15], [-2.17, 3.89, 20.17], [2.74, 5.42, 20.18], [-3.8, 3.95, 20.16], [0.06, 3.08, 21.56], [-2.29, 1.5, 21.46], [-1.6, 3.08, 21.56], [0.56, 6.26, 21.29], [-0.19, 5.17, 34.17], [-3.11, 2.13, 33.39], [1.82, 4.67, 32.64], [-3.11, 2.1, 31.1], [1.83, 4.64, 30.28], [-0.22, 5.31, 29.49], [1.83, 4.62, 27.96], [-0.22, 5.29, 27.21], [-3.17, 2.25, 26.41], [-0.17, 5.25, 24.86], [-3.23, 2.31, 24.17], [1.84, 4.74, 23.3], [-6.3, 7.04, 34.17], [-4.86, 8.65, 33.39], [-4.29, 6.53, 32.64], [-4.85, 8.62, 31.1], [-4.28, 6.5, 30.28], [-6.33, 7.18, 29.49], [-4.29, 6.5, 27.96], [-6.34, 7.17, 27.17], [-4.88, 8.75, 26.35], [2.37, 2.55, 24.81], [-4.79, 8.65, 24.04], [-4.24, 6.46, 23.33], [-1.06, 1.45, 34.17], [0.38, 3.06, 33.39], [-7.78, 5.6, 32.64], [0.39, 3.04, 31.1], [-7.77, 5.57, 30.28], [-1.09, 1.59, 29.49], [-7.77, 5.56, 27.96], [-1.1, 1.56, 27.16], [0.34, 3.17, 26.38], [-1.15, 1.53, 24.81], [0.31, 3.17, 24.08], [0.8, 1.05, 23.28], [-3.68, 4.24, 34.17], [-2.24, 5.85, 33.39], [-1.67, 3.74, 32.64], [-2.23, 5.83, 31.1], [-1.66, 3.71, 30.28], [-3.71, 4.38, 29.49], [-1.67, 3.69, 27.96], [-3.73, 4.39, 27.19], [-2.25, 5.94, 26.36], [-3.76, 4.39, 24.84], [-2.2, 5.86, 24.04], [-1.72, 3.73, 23.26], [-2.81, 7.97, 34.17], [-5.73, 4.92, 33.39], [-5.17, 2.8, 32.64], [-5.73, 4.9, 31.1], [-5.16, 2.78, 30.28], [-2.84, 8.11, 29.49], [-5.15, 2.76, 27.97], [-2.82, 8.08, 27.18], [-5.78, 5.06, 26.35], [-2.81, 8.02, 24.87], [-5.86, 5.11, 24.04], [-5.34, 2.99, 23.36]], "relaxed_positions_A": [[-0.11, 5.27, 6.97], [-6.66, 4.05, 6.97], [-1.61, 5.41, 6.79], [-3.79, 8.56, 6.79], [-4.36, 3.09, 8.05], [-2.18, 6.23, 8.05], [-1.65, 7.77, 8.08], [-3.83, 6.21, 8.08], [-0.0, 5.43, 9.45], [-6.55, 3.89, 9.46], [-1.65, 5.44, 9.44], [-3.83, 8.53, 9.44], [-4.37, 3.1, 10.78], [-2.18, 6.21, 10.78], [-1.65, 7.76, 10.78], [-3.83, 6.21, 10.78], [-0.0, 5.43, 12.12], [-6.55, 3.88, 12.12], [-1.65, 5.43, 12.12], [-3.83, 8.54, 12.12], [-4.37, 3.1, 13.47], [-2.18, 6.21, 13.47], [-1.65, 7.76, 13.47], [-3.83, 6.21, 13.47], [-0.0, 5.43, 14.81], [-6.55, 3.88, 14.81], [-1.65, 5.43, 14.81], [-3.83, 8.54, 14.81], [-4.37, 3.1, 16.15], [-2.18, 6.21, 16.15], [-1.65, 7.76, 16.15], [-3.83, 6.21, 16.15], [-0.01, 5.43, 17.49], [-6.55, 3.88, 17.49], [-1.66, 5.42, 17.5], [-3.83, 8.54, 17.49], [-4.36, 3.1, 18.83], [-2.18, 6.21, 18.85], [-1.64, 7.75, 18.81], [-3.83, 6.22, 18.86], [-0.02, 5.41, 20.18], [-6.55, 3.87, 20.16], [-1.67, 5.41, 20.23], [-3.83, 8.56, 20.18], [-4.46, 2.98, 21.34], [-2.18, 6.28, 21.52], [-1.64, 7.71, 21.37], [-3.83, 6.3, 21.59], [-4.47, 5.27, 6.97], [2.07, 4.05, 6.97], [-5.98, 5.41, 6.79], [0.57, 3.9, 6.79], [-4.36, 7.75, 8.05], [-6.55, 6.23, 8.05], [2.72, 3.11, 8.08], [0.54, 1.55, 8.08], [-4.37, 5.43, 9.45], [2.18, 3.89, 9.46], [-6.02, 5.44, 9.44], [0.53, 3.88, 9.44], [-4.37, 7.76, 10.78], [-6.55, 6.21, 10.78], [2.72, 3.1, 10.78], [0.53, 1.55, 10.78], [-4.37, 5.43, 12.12], [2.18, 3.88, 12.12], [-6.02, 5.43, 12.12], [0.53, 3.88, 12.12], [-4.37, 7.76, 13.47], [-6.55, 6.21, 13.47], [2.72, 3.1, 13.47], [0.53, 1.55, 13.47], [-4.37, 5.43, 14.81], [2.18, 3.88, 14.81], [-6.02, 5.43, 14.81], [0.53, 3.88, 14.81], [-4.37, 7.76, 16.15], [-6.55, 6.21, 16.15], [2.72, 3.1, 16.15], [0.53, 1.55, 16.15], [-4.36, 5.44, 17.5], [2.18, 3.89, 17.49], [-6.01, 5.43, 17.49], [0.53, 3.87, 17.51], [-4.38, 7.77, 18.82], [-6.54, 6.22, 18.81], [2.71, 3.11, 18.8], [0.54, 1.55, 18.86], [-4.36, 5.43, 20.2], [2.18, 3.9, 20.18], [-5.98, 5.4, 20.15], [0.53, 3.85, 20.24], [-4.46, 7.8, 21.41], [-6.51, 6.29, 21.32], [2.76, 3.04, 21.36], [0.65, 1.51, 21.56], [-0.11, 0.61, 6.97], [-2.29, 4.05, 6.97], [2.76, 5.41, 6.79], [-3.79, 3.9, 6.79], [0.0, 3.09, 8.05], [-2.18, 1.57, 8.05], [-1.65, 3.11, 8.08], [0.54, 6.21, 8.08], [-0.0, 0.77, 9.45], [-2.19, 3.89, 9.46], [2.72, 5.44, 9.44], [-3.83, 3.88, 9.44], [-0.0, 3.1, 10.78], [-2.18, 1.55, 10.78], [-1.65, 3.1, 10.78], [0.53, 6.21, 10.78], [-0.0, 0.78, 12.12], [-2.18, 3.88, 12.12], [2.72, 5.43, 12.12], [-3.83, 3.88, 12.12], [-0.0, 3.1, 13.47], [-2.18, 1.55, 13.47], [-1.65, 3.1, 13.47], [0.53, 6.21, 13.47], [-0.0, 0.78, 14.81], [-2.18, 3.88, 14.81], [2.72, 5.43, 14.81], [-3.83, 3.88, 14.81], [-0.0, 3.1, 16.15], [-2.18, 1.55, 16.15], [-1.65, 3.1, 16.15], [0.53, 6.21, 16.15], [-0.0, 0.78, 17.5], [-2.18, 3.88, 17.51], [2.72, 5.44, 17.5], [-3.83, 3.88, 17.5], [-0.0, 3.1, 18.87], [-2.19, 1.55, 18.86], [-1.65, 3.1, 18.88], [0.53, 6.19, 18.8], [-0.01, 0.76, 20.2], [-2.18, 3.88, 20.24], [2.74, 5.44, 20.21], [-3.81, 3.92, 20.21], [0.07, 3.05, 21.6], [-2.31, 1.51, 21.55], [-1.58, 3.1, 21.63], [0.55, 6.26, 21.32], [0.05, 5.1, 34.36], [-2.87, 2.06, 33.58], [2.06, 4.6, 32.83], [-2.87, 2.03, 31.29], [2.07, 4.57, 30.46], [0.02, 5.24, 29.68], [2.05, 4.59, 28.14], [-0.01, 5.26, 27.37], [-2.93, 2.21, 26.63], [0.0, 5.26, 25.0], [-2.93, 2.27, 24.42], [2.04, 4.79, 23.44], [-6.06, 6.96, 34.36], [-4.62, 8.58, 33.58], [-4.05, 6.46, 32.83], [-4.62, 8.55, 31.29], [-4.04, 6.43, 30.46], [-6.1, 7.11, 29.68], [-4.08, 6.47, 28.14], [-6.13, 7.15, 27.35], [-4.66, 8.7, 26.5], [2.57, 2.53, 24.93], [-4.62, 8.67, 24.19], [-4.07, 6.46, 23.42], [-0.82, 1.38, 34.36], [0.62, 2.99, 33.58], [-7.55, 5.53, 32.83], [0.62, 2.97, 31.29], [-7.54, 5.5, 30.46], [-0.86, 1.52, 29.68], [-7.54, 5.52, 28.14], [-0.85, 1.52, 27.35], [0.55, 3.15, 26.49], [-0.87, 1.52, 24.99], [0.51, 3.18, 24.18], [1.0, 1.04, 23.37], [-3.44, 4.17, 34.36], [-2.0, 5.78, 33.58], [-1.43, 3.67, 32.83], [-2.0, 5.76, 31.29], [-1.42, 3.64, 30.46], [-3.48, 4.31, 29.68], [-1.44, 3.66, 28.14], [-3.51, 4.36, 27.38], [-2.05, 5.91, 26.51], [-3.54, 4.39, 25.04], [-2.04, 5.88, 24.19], [-1.55, 3.76, 23.37], [-2.57, 7.9, 34.36], [-5.49, 4.85, 33.58], [-4.93, 2.73, 32.83], [-5.49, 4.83, 31.29], [-4.92, 2.71, 30.46], [-2.6, 8.04, 29.68], [-4.94, 2.73, 28.15], [-2.61, 8.04, 27.35], [-5.58, 5.03, 26.52], [-2.62, 8.03, 24.99], [-5.64, 5.08, 24.22], [-4.96, 2.93, 23.65]], "largest_force_eV_per_A": 0.049}, "run_times": ["structure search with the learned potential PET-MAD and D3 (204 atoms): 688 s on 16 vCPUs (AMD EPYC).", "r²SCAN+rVV10 potentials and edges of a bulk crystal in our DFT code (4 atoms): 3 s on 16 vCPUs (AMD EPYC).", "HSE06 band edges of a bulk crystal in our DFT code (4 atoms): 4 s on 16 vCPUs (AMD EPYC).", "r²SCAN+rVV10 relaxation of a slab in our DFT code, 3 runs (60 to 204 atoms): 66 to 1,013 s each on 16 vCPUs (AMD EPYC).", "r²SCAN+rVV10 single point of a slab in our DFT code, 3 runs (60 to 204 atoms): 25 to 306 s each on 16 vCPUs (AMD EPYC)."]}